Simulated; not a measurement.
{"formula": "VW4Si10", "space_group": "I4/mmm", "property": "plasma frequency and Fermi velocity", "method": {"name": "r²SCAN", "program": "The DFT code and BoltzTraP2 26.3.1", "known_error": "In our tests on 28 metals, its plasma frequencies missed the measured ones by 13% in the median and were mostly too high, most of all in the magnets Fe and FeSn, at 1.7 and 2.6 times the measured."}, "notes": ["BoltzTraP2 interpolated the bands from 1953 irreducible k-points. The sums over the Fermi surface are at 300 K, without spin–orbit coupling. The plasma frequency is Drude's, unscreened. All electrons are taken to have one mean free path λ, which isn't calculated. Correlations that make electrons heavier are left out."], "structure": {"cell": {"a": 3.193, "c": 38.979}, "sites": [["V", "2a", 0, 0, 0], ["W", "4e", 0, 0, 0.1998], ["W", "4e", 0, 0, 0.4004], ["Si", "4e", 0, 0, 0.0651], ["Si", "4e", 0, 0, 0.1323], ["Si", "4e", 0, 0, 0.267], ["Si", "4e", 0, 0, 0.3336], ["Si", "4e", 0, 0, 0.4684]], "relaxed_in": "r²SCAN", "starting_structure": "a guess, made by putting other elements into another crystal's structure, and relaxing or resizing it with learned potentials"}, "values": {"plasma_frequency_eV": 2.65, "rms_fermi_velocity_1e5_m_per_s": 4.53, "resistivity_times_mean_free_path_1e-16_ohm_m2": 33.6, "lowest_plasma_frequency_eV": 1.93, "highest_plasma_frequency_eV": 2.94, "resistivity_times_mean_free_path_along_best_axis_1e-16_ohm_m2": 26.9, "resistivity_times_mean_free_path_along_worst_axis_1e-16_ohm_m2": 67.7}, "ground_state": {"method": "r²SCAN", "program": "dft", "energy_above_hull_meV_per_atom": 10, "magnetic_order": "none"}, "notes_on_the_results": {"notes": ["The plasma frequency is 2.94 eV in the ab plane and 1.93 along c, with a root mean square of 2.65. On their own k-mesh, these sums have 0.17 states per eV and atom at the Fermi level.", "The resistivity times λ is 26.9 × 10⁻¹⁶ Ω m² in the ab plane and 67.7 along c, with a harmonic mean of 33.6."]}, "run_times": {"this_property": ["r²SCAN single point with band energies, 10 runs (15 atoms, 225 k-points): from 8 s (bands at 51 k-points) to 30 s (bands at 320 k-points) on 16 vCPUs, summing to 3.3 min.", "BoltzTraP2, band interpolation and Boltzmann transport, 5 runs (15 atoms, 7 bands): from 3 s (51 irreducible k-points) to 29 s (1,953 irreducible k-points) on 4 vCPUs (AMD EPYC), summing to 44 s.", "Together these used 55 vCPU-minutes."]}}